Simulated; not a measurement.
{"property": "binding of a point defect to a dislocation", "host": "W", "host_structure": "bcc", "dislocation": "1/2⟨111⟩ screw dislocation", "burgers_vector": "1/2⟨111⟩, 2.73 Å long", "line": "⟨111⟩", "defect": "Au in place of W", "series": ["Substitutes for W, and its vacancy, at the 1/2⟨111⟩ screw dislocation in W, by defect", "Au in place of W at the dislocations of W, by dislocation", "Substitutional Au at the 1/2⟨111⟩ screw dislocation in bcc elements, by host"], "definition": "The defect's energy in the perfect crystal less that at its best place found at the core, each over the same cell without it, so that a positive value means attraction. The defect is defined by the atoms added and removed, and may take any shape.", "cell": "A periodic cell of 693 atoms, 8.2 Å long along the line, has two straight dislocations of opposite sign. Each lies 24 Å from the nearest other, and the cell was strained to cancel its mean normal stresses across the line, which leaves shear stresses of up to 0.2 GPa. One dislocation takes the defect.", "method": "Plane-wave PAW DFT in our DFT code, at 0 K, with no vibrations or spin–orbit coupling. Every run has a cutoff of 330 eV (the middle of its fade, and below the program's default for many elements), with our DFT code's larger frozen core for W, and Gaussian smearing of 0.25 eV. PBEsol relaxed the structures, at its own lattice. The values in r²SCAN and RPBE are single points on those, scaled to each one's own volume. Each supercell's energy follows our DFT code's search for lower electronic states, magnetic ones included. The reference is a perfect supercell of 216 atoms with the same length along the line. Forces are under 0.02 eV/Å, with the atoms over 11 Å across the line from the defect held, on a 1×1×2 k-mesh that is shifted by a quarter step. Half-shifted meshes of 2×2×8 and 3×3×8 in the two cells, run from the same moments with no new search, change PBEsol's binding by -0.06 eV, which is added to each method's value. They also decide between places within 0.08 eV.", "search": "At the core the learned potential PET-MAD made 22 relaxations, from unlike sites and from random leaps. DFT relaxed 4 structures: the lowest of those and some sites picked for their strain or bonding. The perfect crystal was searched likewise, with 1 in DFT.", "known_errors": "This kind of calculation narrowly missed its check against measurements. r²SCAN gave 9 of 13 bindings within a factor of 1.5 (median error 18%), while H in Al, N in Fe, O in Ta and Ag in Al were 36 to 70% too weak. Differences between like cases had 13 of 16 signs right, but a median error of 53%, where 50% was allowed. That covers only the hosts Al, Fe, Ni, Cu, Ag, Ta and W. In a test with embedded-atom potentials, this cell bound a vacancy 0% more strongly in W and 6% more strongly in Fe than a cell over twice as wide. In 5 DFT repeats, a line at least half as long again changed the binding by 0.015 eV (3%) on average. In 11 random cases, a search twice as wide and from another seed changed none by over 0.03 eV (3%). On nine bindings in Al, Cu, Mo and W, eight of them in smaller cells, r²SCAN in VASP differed by 0.012 eV (2%) on average, and by at most 0.035 eV (9%). On 27 in Al, Nb and Ta it differed by 0.029 eV (4%) on average, and most for Fe, whose moments differed too: by 0.12 eV (14%) in Ta, and by 0.23 eV in Nb, where our DFT code found no binding. In 58 tests of r²SCAN, PBEsol and RPBE on small cells, these settings gave forces within 0.5% of those at 600 eV with the default cores.", "binding_energy_eV": {"PBEsol": 1.32, "r²SCAN": 1.32, "RPBE": 1.23}, "agreement": "All find attraction. They span 0.09 eV, or 7% of their mean size.", "by_place": {"about": "PBEsol's binding at each unlike place that it relaxed, on the relaxations' mesh, plus the finer meshes' change of the best place's binding. So the other rows can be 0.1 eV off.", "columns": ["x from the core's middle (Å)", "y", "the clean site's volume (% over the crystal's)", "nearest atoms", "binding (eV)"], "rows": [[0.0, 1.5, 3.4, "11 W at 2.70–3.17 Å", 1.32], [2.7, 1.5, 1.4, "12 W at 2.70–3.15 Å", 0.93], [-14.2, -9.7, 0.1, "14 W at 2.77–3.16 Å", 0.02], [-12.9, -12.0, 0.1, "14 W at 2.77–3.15 Å", 0.02, "between the dislocations"]]}, "structures_in_PBEsol": {"about": "Of the main states. Atoms are given in Å from the guest, with z along the line, and at the core y normal to {110}. The crystal's nearest neighbours are 2.73 Å apart. A Löwdin charge depends on its basis, and suits only a comparison of the two places.", "clean_core": {"atoms_unlike_the_crystal's_by_common_neighbour_analysis_in_2.73_ang_of_line": {"other": 3}}, "at_the_core": {"ang_from_the_core's_middle": 1.5, "clean_site's_Voronoi_volume_percent_over_the_crystal's": 3.4, "nearest_atoms": "11 W at 2.70–3.17 Å", "ang_off_its_site": 0.19, "host_atoms_that_moved_over_0.3_bonds": 0, "Lowdin_charge_e": 0.65, "moment_added_to_the_cell_muB": 0.0, "atoms": ["Au 0.00 0.00 0.00", "W -2.65 -0.08 -0.53", "W 2.70 -0.11 0.12", "W -1.35 2.17 1.01", "W 0.05 -0.10 -2.77", "W 1.35 -2.33 0.66", "W -0.06 -0.05 2.78", "W -1.26 -2.31 -1.04", "W 1.38 2.12 -1.30", "W 1.30 2.11 1.46", "W -1.27 2.13 -1.73", "W -1.28 -2.35 1.71", "W -2.65 -0.09 2.20", "W 1.38 -2.40 -2.10", "W 2.72 -0.12 -2.60", "W 2.67 -0.10 2.88"]}, "in_the_perfect_crystal": {"nearest_atoms": "14 W at 2.77–3.13 Å", "ang_off_its_site": 0.0, "host_atoms_that_moved_over_0.3_bonds": 0, "Lowdin_charge_e": 0.66, "moment_added_to_the_cell_muB": 0.0, "atoms": ["Au 0.00 0.00 0.00", "W 0.00 0.00 -2.77", "W 0.00 0.00 2.77", "W -1.31 -2.27 0.93", "W -2.62 0.00 -0.92", "W 2.62 0.00 0.93", "W 1.31 -2.27 -0.92", "W 1.31 2.27 -0.92", "W -1.31 2.28 0.93", "W 1.28 -2.21 1.81", "W -1.28 -2.21 -1.81", "W -1.28 2.21 -1.80", "W -2.55 0.00 1.81", "W 2.56 0.00 -1.81", "W 1.28 2.21 1.81"]}}, "run_times": ["PBEsol relaxation of the host alone in the dipole's cell, with a search for lower electronic states, in our DFT code (693 atoms): 180 s on one H200.", "a search of a defect's sites and shapes, with the learned potential PET-MAD, 2 runs (216 to 693 atoms): 64 to 97 s each on 16 vCPUs (AMD EPYC).", "PBEsol relaxation of the defect in the dipole's cell, with a search for lower electronic states, in our DFT code, 4 runs (693 atoms): 169 to 194 s each on one H100.", "PBEsol single point of the host alone in the dipole's cell, on a finer mesh, in our DFT code (693 atoms): 131 s on one H100.", "PBEsol single point of the defect in the dipole's cell, on a finer mesh, in our DFT code (693 atoms): 207 s on one H100.", "r²SCAN single point of the defect in the dipole's cell, with a search for lower electronic states, in our DFT code (693 atoms): 258 s on one H100.", "r²SCAN single point of the host alone in the dipole's cell, with a search for lower electronic states, in our DFT code (693 atoms): 254 s on one H200.", "RPBE single point of the defect in the dipole's cell, with a search for lower electronic states, in our DFT code (693 atoms): 144 s on one H100.", "RPBE single point of the host alone in the dipole's cell, with a search for lower electronic states, in our DFT code (693 atoms): 140 s on one H200.", "PBEsol relaxation of the host alone in the perfect supercell, with a search for lower electronic states, in our DFT code (216 atoms): 1,036 s on 8 vCPUs (AMD EPYC).", "PBEsol relaxation of the defect in the perfect supercell, with a search for lower electronic states, in our DFT code (216 atoms): 22 s on one H100.", "PBEsol single point of the host alone in the perfect supercell, on a finer mesh, in our DFT code (216 atoms): 25 s on one H200.", "PBEsol single point of the defect in the perfect supercell, on a finer mesh, in our DFT code (216 atoms): 23 s on one H100.", "r²SCAN single point of the defect in the perfect supercell, with a search for lower electronic states, in our DFT code (216 atoms): 28 s on one H100.", "r²SCAN single point of the host alone in the perfect supercell, with a search for lower electronic states, in our DFT code (216 atoms): 1,299 s on 8 vCPUs (AMD EPYC).", "RPBE single point of the defect in the perfect supercell, with a search for lower electronic states, in our DFT code (216 atoms): 19 s on one H100.", "RPBE single point of the host alone in the perfect supercell, with a search for lower electronic states, in our DFT code (216 atoms): 767 s on 8 vCPUs (AMD EPYC)."]}